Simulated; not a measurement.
{"material": "amorphous As₃₉Ga₉Se₃₀.₂Te₂₁.₈", "family": "chalcogenide glasses", "design": {"Ge": 0, "As": 39, "Sb": 0, "Si": 0, "Ga": 9, "chalcogens": {"Se": 58, "Te": 42}}, "nominal_atomic_percent": {"As": 39, "Ga": 9, "Se": 30.16, "Te": 21.84}, "method": "One small cell of this glass, which a learned potential quenched from the melt. r²SCAN-D3 in the DFT code relaxed the atoms without spin, in a cell whose volume the potential had set, and HSE06 was run on the result. A gap lies between a cell's highest filled and lowest empty levels at Γ. The gap without tail states leaves about four orbitals per hundred atoms out of each band. The formation energy is from the elements' crystals, with no correction. The quench is many orders of magnitude faster than any real melt's, and the glass has no hydrogen or pores, so a deposited film may be denser or lighter. This composition may crystallise or unmix when it is really melted. In tests r²SCAN-D3 lowered the potential's resting cells by 20 to 75 meV/atom, so the potential's structures are approximate.", "check_against_measurements": "None of these values has been checked against measurements.", "atoms_in_the_cell": {"As": 31, "Ga": 7, "Se": 24, "Te": 18}, "shows_crystalline_order": false, "formation_energy_ev_per_atom": -0.075, "r2scan_gap_ev": 0.112, "r2scan_gap_without_tail_states_ev": 1.317, "hse06_gap_ev": 0.249, "hse06_gap_without_tail_states_ev": 1.71, "relaxation": {"converged": true, "steps": 9, "energy_change_ev": -1.286, "largest_force_left_ev_per_angstrom": 0.049}, "structure_from_the_learned_potential": {"cubic_cell_side_angstrom": 13.429, "positions_angstrom": {"As": [[1.192, 1.274, 5.156], [4.559, 7.63, 8.966], [6.978, 10.428, 3.906], [8.355, 12.202, 1.139], [10.061, 11.239, 7.857], [13.352, 4.245, 0.35], [0.482, 0.774, 10.803], [10.18, 7.012, 8.209], [11.996, 7.865, 11.704], [10.51, 12.302, 13.305], [11.613, 10.072, 6.263], [11.781, 5.138, 2.175], [4.472, 9.056, 6.094], [3.457, 2.614, 2.863], [5.338, 7.159, 3.535], [3.945, 9.672, 1.55], [12.843, 7.146, 5.603], [6.718, 8.352, 5.259], [8.477, 1.634, 10.6], [9.586, 11.193, 11.31], [11.582, 11.365, 9.844], [2.296, 5.184, 11.179], [3.774, 12.778, 10.553], [10.313, 7.175, 5.673], [4.623, 11.069, 8.92], [2.958, 7.336, 12.268], [11.226, 10.072, 0.731], [5.264, 7.181, 11.324], [9.833, 8.97, 12.411], [3.835, 0.98, 8.638], [4.264, 4.159, 12.372]], "Ga": [[7.527, 4.64, 5.732], [7.244, 1.834, 3.331], [7.769, 4.566, 9.536], [9.964, 4.992, 12.584], [9.478, 12.635, 4.795], [4.867, 0.025, 0.629], [8.825, 1.466, 7.299]], "Se": [[9.241, 0.54, 2.732], [6.407, 2.854, 10.476], [1.489, 12.059, 10.399], [9.685, 3.145, 8.939], [6.96, 5.832, 7.69], [10.873, 10.789, 4.124], [9.794, 4.928, 5.028], [9.163, 2.908, 0.051], [8.445, 6.163, 11.175], [3.378, 7.256, 4.966], [10.252, 6.534, 1.005], [5.059, 0.704, 3.011], [3.314, 11.61, 0.336], [12.146, 4.414, 11.718], [2.911, 9.374, 9.301], [13.154, 9.706, 12.748], [10.753, 0.549, 6.295], [11.641, 0.343, 9.981], [7.064, 2.233, 5.798], [7.377, 11.936, 5.712], [3.076, 2.752, 5.248], [3.741, 12.532, 7.126], [7.012, 13.409, 13.014], [5.744, 4.871, 4.07]], "Te": [[1.445, 0.844, 2.479], [6.093, 9.642, 11.553], [3.233, 1.801, 12.87], [13.369, 7.062, 3.026], [13.412, 4.832, 6.741], [1.371, 1.926, 8.594], [3.175, 5.419, 8.732], [12.744, 3.101, 4.736], [3.53, 5.806, 0.898], [4.212, 10.841, 4.023], [7.352, 3.816, 1.644], [0.484, 11.319, 6.622], [12.66, 1.787, 1.025], [1.166, 10.685, 4.076], [7.598, 13.228, 8.889], [12.451, 8.072, 9.092], [6.499, 9.296, 0.857], [8.592, 9.114, 8.453]]}}, "structure_relaxed_by_dft": {"cubic_cell_side_angstrom": 13.429, "positions_angstrom": {"As": [[1.25, 1.436, 5.301], [4.357, 7.747, 8.879], [7.254, 10.203, 3.949], [8.311, 12.16, 1.227], [10.227, 11.361, 7.836], [13.375, 4.039, 0.484], [0.508, 1.009, 10.854], [10.065, 7.117, 8.192], [12.155, 7.855, 11.621], [10.46, 12.164, 13.349], [11.622, 10.046, 6.198], [11.734, 5.003, 2.19], [4.54, 9.296, 6.07], [3.471, 2.727, 2.76], [5.209, 7.24, 3.763], [4.097, 9.699, 1.479], [12.745, 6.965, 5.686], [6.731, 8.306, 5.463], [8.358, 1.543, 10.716], [9.608, 11.08, 11.268], [11.677, 11.421, 9.955], [2.485, 5.037, 11.199], [3.851, 12.958, 10.451], [10.256, 7.219, 5.635], [4.359, 11.091, 8.796], [2.82, 7.299, 12.091], [11.26, 9.898, 0.622], [5.142, 7.238, 11.156], [9.918, 8.768, 12.255], [3.889, 1.018, 8.407], [4.501, 4.252, 12.564]], "Ga": [[7.402, 4.704, 5.803], [7.326, 1.97, 3.287], [7.751, 4.493, 9.534], [10.016, 4.857, 12.609], [9.503, 12.618, 4.711], [4.9, 0.15, 0.622], [8.744, 1.372, 7.32]], "Se": [[9.268, 0.618, 2.737], [6.311, 2.769, 10.439], [1.543, 12.302, 10.597], [9.6, 2.972, 8.957], [6.892, 5.853, 7.803], [10.814, 10.784, 4.004], [9.685, 4.934, 5.147], [9.183, 2.801, 0.062], [8.598, 6.036, 11.118], [3.363, 7.366, 5.346], [10.366, 6.495, 0.922], [5.098, 0.833, 3.016], [3.373, 11.678, 0.388], [12.24, 4.202, 11.842], [2.627, 9.444, 9.191], [13.189, 9.853, 12.576], [10.732, 0.343, 6.442], [11.649, 0.389, 10.282], [7.062, 2.257, 5.773], [7.339, 11.986, 5.544], [2.951, 3.133, 5.091], [3.58, 12.508, 6.982], [7.023, 13.26, 12.975], [5.705, 4.934, 4.026]], "Te": [[1.573, 0.705, 2.628], [6.109, 9.635, 11.488], [3.291, 1.934, 12.958], [0.015, 6.718, 3.198], [13.102, 4.628, 6.842], [1.48, 2.081, 8.568], [3.047, 5.489, 8.693], [12.471, 2.851, 4.857], [3.32, 5.933, 0.866], [4.566, 10.877, 3.804], [7.464, 3.969, 1.643], [0.408, 11.395, 6.514], [12.762, 1.515, 1.141], [1.189, 11.031, 3.908], [7.614, 13.035, 8.938], [12.44, 8.061, 8.929], [6.628, 9.216, 0.695], [8.624, 9.285, 8.482]]}}, "run_times": ["a learned potential's quench at 0.5 K/ps in LAMMPS, 4 melts to a run, 4 runs (399 to 401 atoms): 5,519 to 5,617 s each on 4 vCPUs (Intel Xeon).", "a learned potential's quench of 6 small cells in LAMMPS (79 atoms): 195 s on 4 vCPUs (AMD EPYC).", "r²SCAN-D3 relaxation, 6 runs (79 to 80 atoms): 218 to 857 s each on 16 vCPUs (Intel Xeon).", "r²SCAN-D3 single point, 6 runs (79 to 80 atoms): 14 to 30 s each on 16 vCPUs (Intel Xeon).", "HSE06 single point, 6 runs (79 to 80 atoms): 36 to 99 s each on 16 vCPUs (AMD EPYC, Intel Xeon)."]}